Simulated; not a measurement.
{"material": "P2₁/m MoTe₂(001) on P4₂/nmc HfO₂(101)", "family": "metals on semiconductors and insulators", "design": {"substrate": "HfO2 P4_2/nmc", "film": "MoTe2 P2_1/m", "fit": 1}, "method": "One abrupt interface between two stoichiometric slabs in vacuum, at 0 K, with the film strained to the substrate. Indices are on the axes of each space group's standard setting. Each crystal was relaxed beforehand in r²SCAN+rVV10 in VASP. The learned potential PET-MAD ranked its faces and endings, and with D3 chose the arrangement, and but for magnetic metals and some other magnets set the film's thinning and inner displacements and each slab's far face, which DFT holds as they are. r²SCAN+rVV10 in our DFT code (PAW, 480 eV, dipole correction) relaxed up to 6 Å on each side of the interface, and the same atoms of each slab alone, for up to three pairs of endings. The values are those of the pair with the highest work of separation less the cost of its two cuts, which is the potential's less what the bare slabs gain in DFT. Band edges are those of the unstrained bulk crystals in HSE06, plus any spin–orbit shift from r²SCAN in VASP, lined up by the atoms' potentials in each slab's middle, and followed to the interface along any field there.", "check_against_measurements": {"summary": "The barriers were compared with published measurements on 249 pairs, whatever face was measured and with a pair's two barriers related by its measured gap, and were 0.45 eV off for electrons and 0.53 for holes (root mean square), with the largest misses on wide gaps. Their differences between two substrates under one metal beat predicting none, though for electrons only narrowly without the gaps of over 5 eV, but those between two metals on one substrate didn't: they were 0.44 eV off against 0.38, though 70% of those measured at 0.2 eV or more had the right sign. The works were compared with those of 62 pairs, mostly from liquid drops on ceramics or glass and then raised by 28% (the median by which the solid metals' calculated surface energies exceed their liquids' measured surface tensions), and were 0.76 J/m² too high on average, most of all on nitrides, SiC and diamond, and their differences were worse than predicting none (1.04 against 0.54 J/m²). The dipole is unchecked. Where two metals' barriers were calculated to differ by 0.65 eV or more, the measured difference was typically a third of that, so a ranking of metals is the calculation's, and may not hold in real contacts. The 25 electron barriers that were calculated at 0.6 eV or less, with 1.5 eV or more for holes, were 0.5 eV too low on average. About a fifth of the library was added after this comparison: most of its magnets, ordered alloys and semimetals, every crystal of over 24 atoms, and those with Pr, Nd or a noble gas. Eleven electron barriers with those metals, seven of them Cr's, were then 0.77 eV off, or 0.43 without Cr on BN, which was 2.2 eV too low. Three more were stopped unfinished.", "properties": {"electron barrier": {"bar": "missed, with an error in a change of substrate of 0.63 eV, against a bar of 0.40 and 1.31 for predicting no change", "least_change_taken_as_resolved": "0.65 eV"}, "hole barrier": {"bar": "missed, with an error in a change of substrate of 0.80 eV, against a bar of 0.40 and 1.71 for predicting no change", "least_change_taken_as_resolved": "0.8 eV"}}, "failed": {"a barrier's change between two metals on one substrate": "an error of 0.44 eV, against a bar of 0.40 and 0.38 for predicting no change", "work of separation": "an error in a change of 1.04 J/m², against a bar of 0.45 and 0.54 for predicting no change"}}, "known_limit": "Against measurements of liquid metals on crystals with a gap, this method's works of separation did worse than predicting no change. They are those of ideal, clean faces, and can be many times the measured ones, above all on diamond, SiC and nitrides.", "warnings": ["Nothing tests how far the two crystals would react in time, or whether this interface could be grown. Other faces, endings or oxygen contents can give very different values."], "caution": "Some of these results are doubtful; see the notes after them.", "substrate": {"formula": "HfO2", "space_group": "P4_2/nmc", "lattice_lengths_A": [3.564, 3.564, 5.152], "face": "(101)", "cells_in_the_ending": 1, "outer_planes_before_relaxing": "O₂, Hf₂ at 0.9 Å, O₂ at 1.6 Å, O₂ at 3.1 Å", "on_the_relaxed_bare_face": "each element's outermost atom lies at a depth of 0.0 Å for O and 0.8 Å for Hf", "hse06_gap_eV": 6.3, "r2scan_rvv10_gap_without_spin_orbit_coupling_eV": 5.16, "spin_orbit_coupling_included": true, "bare_ionisation_energy_eV": 8.32, "bare_electron_affinity_eV": 2.02}, "film": {"formula": "MoTe2", "space_group": "P2_1/m", "lattice_lengths_A": [6.331, 3.497, 14.167], "face": "(001)", "cells_in_the_ending": 1, "outer_planes_before_relaxing": "Te, Te at 0.6 Å, Mo₂ at 2.1 Å", "on_the_relaxed_bare_face": "each element's outermost atom lies at a depth of 0.0 Å for Te and 1.9 Å for Mo", "note": "The lattice lengths are the unstrained crystal's, and the bare levels the strained film's.", "bare_work_function_eV": 4.76}, "fit": "1 cell of MoTe₂(001) on 1 of HfO₂(101), with [010] along [010], in 22.3 Å² and 54 atoms; the film is strained by +1.9% and −1.0% in the plane and −0.5% along its normal", "values": {"electron_barrier_eV": 3.28, "hole_barrier_eV": 3.02, "work_of_separation_J_per_m2": 0.49, "shortest_distance_across_A": 3.19, "interface_dipole_eV": -0.54}, "standard_errors": {}, "definitions": {"electron_barrier_eV": "The substrate's conduction edge less the Fermi level.", "hole_barrier_eV": "The Fermi level less the substrate's valence edge.", "work_of_separation_J_per_m2": "The energy to part the interface into two relaxed slabs, with the film still strained.", "shortest_distance_across_A": "The shortest distance between an atom of the substrate and one of the film.", "interface_dipole_eV": "How far joining raises the film's levels against the substrate's, from where a common vacuum level puts them."}, "search": ["the learned potential PET-MAD, with D3's dispersion, relaxed 32 placings of 2 pairs of endings, and has a work of separation of 0.58 J/m² for this one", "HfO₂ ends, before relaxing and in one cell of its face, in O₂, Hf₂ at 0.9 Å, O₂ at 1.6 Å, O₂ at 3.1 Å", "MoTe₂ ends, before relaxing and in one cell of its face, in Te, Te at 0.6 Å, Mo₂ at 2.1 Å"], "other_endings": ["in the same DFT with MoTe₂ ending in another arrangement of the same planes, which ranks 0.00 J/m² behind: electron barrier 3.28 eV, hole barrier 3.02 eV, dipole −0.54 eV and work of separation 0.49 J/m², with a bare work function of 4.76 eV for MoTe₂ and Te–O nearest across (its joined cell's furthest atom, of Te, moved 0.75 Å)", "another pair of endings ties with the first, in this ranking or in the potential's alone, so its values could have come first"], "bonding": "shortest distance across 3.19 Å (Te–O, the film's atom first); contacts within 1.17 times their covalent radii and 0.7 Å of both atoms' shortest: Te–Hf 4.5 per nm² at 3.26 Å", "structure": {"cell_A": [[3.564, 0.0, 0.0], [0.0, 6.265, 0.0], [0.0, 0.0, 46.08]], "symbols": "O O Hf Hf O O O O Hf Hf O O O O Hf Hf O O O O Hf Hf O O O O Hf Hf O O O O Hf Hf O O O O Hf Hf O O Te Te Mo Mo Te Te Te Te Mo Mo Te Te", "substrate_atoms": 42, "positions_from_the_learned_potential_A": [[1.77, 5.68, 6.8], [0.0, 2.24, 7.0], [0.01, 4.52, 7.73], [1.78, 1.3, 7.63], [1.79, 3.64, 8.31], [3.56, 0.11, 8.56], [1.78, 1.51, 9.7], [0.0, 4.26, 9.96], [0.0, 0.28, 10.6], [1.78, 3.38, 10.56], [1.78, 5.68, 11.19], [0.0, 2.15, 11.45], [1.78, 3.57, 12.64], [0.0, 0.02, 12.93], [0.0, 2.3, 13.52], [1.78, 5.43, 13.52], [1.78, 1.45, 14.11], [0.0, 4.17, 14.39], [1.78, 5.59, 15.57], [0.0, 2.05, 15.86], [0.0, 4.33, 16.45], [1.78, 1.2, 16.45], [1.78, 3.47, 17.04], [0.0, 6.2, 17.32], [1.78, 1.36, 18.5], [0.0, 4.08, 18.79], [0.0, 0.09, 19.38], [1.78, 3.22, 19.38], [1.78, 5.5, 19.97], [0.0, 1.96, 20.25], [1.78, 3.37, 21.44], [0.0, 6.12, 21.72], [0.01, 2.14, 22.33], [1.79, 5.24, 22.29], [1.79, 1.27, 22.95], [3.55, 4.01, 23.19], [1.76, 5.41, 24.34], [0.01, 1.88, 24.61], [3.56, 4.2, 25.26], [1.81, 1.0, 25.17], [1.78, 3.29, 25.88], [3.53, 6.07, 26.08], [1.76, 3.61, 39.28], [3.54, 0.45, 38.71], [3.54, 4.25, 37.34], [1.76, 1.99, 37.13], [1.76, 5.79, 35.8], [3.54, 2.63, 35.19], [3.54, 0.03, 32.41], [1.75, 3.23, 31.83], [1.76, 5.68, 30.46], [3.54, 1.72, 30.3], [3.54, 4.16, 28.9], [1.76, 1.1, 28.4]], "relaxed_positions_A": [[1.77, 5.68, 6.8], [0.0, 2.24, 7.0], [0.01, 4.52, 7.73], [1.78, 1.3, 7.63], [1.79, 3.64, 8.31], [3.56, 0.11, 8.56], [1.78, 1.51, 9.7], [0.0, 4.26, 9.96], [0.0, 0.28, 10.6], [1.78, 3.38, 10.56], [1.78, 5.68, 11.19], [0.0, 2.15, 11.45], [1.78, 3.57, 12.64], [0.0, 0.02, 12.93], [0.0, 2.3, 13.52], [1.78, 5.43, 13.52], [1.78, 1.45, 14.11], [0.0, 4.17, 14.39], [1.78, 5.59, 15.57], [0.0, 2.05, 15.86], [0.0, 4.33, 16.45], [1.78, 1.2, 16.45], [1.78, 3.47, 17.04], [0.0, 6.2, 17.32], [1.78, 1.36, 18.5], [0.0, 4.08, 18.79], [0.0, 0.09, 19.38], [1.78, 3.22, 19.38], [1.78, 5.5, 19.97], [0.0, 1.96, 20.25], [1.78, 3.37, 21.44], [0.0, 6.12, 21.72], [0.01, 2.14, 22.33], [1.78, 5.25, 22.29], [1.79, 1.27, 22.93], [3.56, 4.02, 23.18], [1.77, 5.41, 24.33], [0.01, 1.89, 24.59], [3.56, 4.21, 25.25], [1.8, 1.01, 25.16], [1.78, 3.29, 25.87], [3.54, 6.09, 26.07], [1.76, 3.77, 39.52], [3.54, 0.61, 38.94], [3.54, 4.4, 37.58], [1.76, 2.14, 37.37], [1.76, 5.94, 36.04], [3.54, 2.78, 35.43], [3.54, -0.01, 32.47], [1.76, 3.18, 31.88], [1.76, 5.64, 30.53], [3.54, 1.65, 30.34], [3.54, 4.1, 28.97], [1.76, 1.04, 28.42]], "largest_force_eV_per_A": 0.059}, "notes_on_the_results": {"warnings": ["MoTe₂ has few states at its Fermi level, which its faces, strain or doping can therefore move, and it's calculated without spin–orbit coupling."]}, "run_times": ["structure search with the learned potential PET-MAD and D3 (54 atoms): 147 s on 16 vCPUs (AMD EPYC).", "r²SCAN+rVV10 potentials and edges of a bulk crystal in our DFT code (6 atoms): 4 s on 16 vCPUs (AMD EPYC).", "HSE06 band edges of a bulk crystal in our DFT code (6 atoms): 7 s on 16 vCPUs (AMD EPYC).", "r²SCAN+rVV10 relaxation of a slab in our DFT code, 5 runs (12 to 54 atoms): 17 to 622 s each on 16 vCPUs (AMD EPYC, Intel Xeon).", "r²SCAN+rVV10 single point of a slab in our DFT code, 5 runs (12 to 54 atoms): 25 to 320 s each on 16 vCPUs (AMD EPYC, Intel Xeon)."]}